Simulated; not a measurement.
{"series": "Guests on sites of Al at the intrinsic stacking fault on (1 1 1) in zinc-blende AlN", "what_changes": "the guest", "about": "These values are gathered from the members' own records, and the series may have further members that aren't given here. A pair of members is compared in the methods that have both. The methods disagree on it if two put it in opposite orders, each by more than any stated margin, and it's otherwise too close to tell if one is within that margin. Signs are counted likewise. A percentage is null where the mean size is within the margin. Agreement between methods doesn't show that they're right.", "quantities": [{"quantity": "the segregation energy on the site nearest the fault's middle, in eV", "methods_and_checks": [{"for": ["Be on a site of Al, at a charge of −1", "Mg on a site of Al, at a charge of −1", "Ca on a site of Al, at a charge of −1", "Zn on a site of Al, at a charge of −1", "Cd on a site of Al, at a charge of −1"], "about": "Each energy is against a site far from the fault, and is negative where the fault binds the guest. The fault is polar: in r²SCAN an electron's potential energy steps by +0.516 eV across it, as the height rises towards the cation face. So a negative guest lies 0.516 eV higher anywhere above the fault, until free carriers screen the step. Its energies are shifted to count from the crystal on the other side, with the repeated cell's own field taken out. Every method takes r²SCAN's step, so they agree more than they otherwise would. r²SCAN relaxed a member in VASP 6.6.1, with plane waves and PAW, and any other functional is a single point on that structure, scaled to its own volume but for HSE06, which had one k-point and adds r²SCAN's change from that to its mesh. No segregation energy has been checked against a measurement. Any checks and tests that are quoted were made in another program, our DFT code, on like cells. On 33 cases in semiconductors, the two programs' segregation energies differed on average by 0.005 eV (2%) in r²SCAN and 0.004 (2%) in HSE06, and at most by 0.04 of 1.5 eV."}, {"for": ["B on a site of Al, neutral", "Sc on a site of Al, neutral", "Ga on a site of Al, neutral", "As on a site of Al, neutral", "Y on a site of Al, neutral", "In on a site of Al, neutral", "Sb on a site of Al, neutral", "Tl on a site of Al, neutral"], "about": "Each energy is against a site far from the fault, and is negative where the fault binds the guest. r²SCAN relaxed a member in VASP 6.6.1, with plane waves and PAW, and any other functional is a single point on that structure, scaled to its own volume but for HSE06, which had one k-point and adds r²SCAN's change from that to its mesh. No segregation energy has been checked against a measurement. Any checks and tests that are quoted were made in another program, our DFT code, on like cells. On 33 cases in semiconductors, the two programs' segregation energies differed on average by 0.005 eV (2%) in r²SCAN and 0.004 (2%) in HSE06, and at most by 0.04 of 1.5 eV."}, {"for": ["C on a site of Al, at a charge of +1", "Si on a site of Al, at a charge of +1", "Ti on a site of Al, at a charge of +1", "Ge on a site of Al, at a charge of +1", "Zr on a site of Al, at a charge of +1", "Sn on a site of Al, at a charge of +1"], "about": "Each energy is against a site far from the fault, and is negative where the fault binds the guest. The fault is polar: in r²SCAN an electron's potential energy steps by +0.516 eV across it, as the height rises towards the cation face. So a positive guest lies 0.516 eV higher anywhere below the fault, until free carriers screen the step. Its energies are shifted to count from the crystal on the other side, with the repeated cell's own field taken out. Every method takes r²SCAN's step, so they agree more than they otherwise would. r²SCAN relaxed a member in VASP 6.6.1, with plane waves and PAW, and any other functional is a single point on that structure, scaled to its own volume but for HSE06, which had one k-point and adds r²SCAN's change from that to its mesh. No segregation energy has been checked against a measurement. Any checks and tests that are quoted were made in another program, our DFT code, on like cells. On 33 cases in semiconductors, the two programs' segregation energies differed on average by 0.005 eV (2%) in r²SCAN and 0.004 (2%) in HSE06, and at most by 0.04 of 1.5 eV."}], "members": [{"member": "Be on a site of Al, at a charge of −1", "r2SCAN": 0.235, "HSE06": 0.234, "PBEsol": 0.233}, {"member": "B on a site of Al, neutral", "r2SCAN": -0.074, "HSE06": -0.073, "PBEsol": -0.077}, {"member": "C on a site of Al, at a charge of +1", "r2SCAN": 0.153, "HSE06": 0.153, "PBEsol": 0.153}, {"member": "Mg on a site of Al, at a charge of −1", "r2SCAN": 0.255, "HSE06": 0.257, "PBEsol": 0.258}, {"member": "Si on a site of Al, at a charge of +1", "r2SCAN": 0.264, "HSE06": 0.263, "PBEsol": 0.261}, {"member": "Ca on a site of Al, at a charge of −1", "r2SCAN": 0.184, "HSE06": 0.195, "PBEsol": 0.194}, {"member": "Sc on a site of Al, neutral", "r2SCAN": -0.055, "HSE06": -0.056, "PBEsol": -0.05}, {"member": "Ti on a site of Al, at a charge of +1", "r2SCAN": 0.233, "HSE06": 0.231, "PBEsol": 0.235}, {"member": "Zn on a site of Al, at a charge of −1", "r2SCAN": 0.381, "HSE06": 0.371, "PBEsol": 0.379}, {"member": "Ga on a site of Al, neutral", "r2SCAN": 0.068, "HSE06": 0.063, "PBEsol": 0.06}, {"member": "Ge on a site of Al, at a charge of +1", "r2SCAN": 0.308, "HSE06": 0.302, "PBEsol": 0.297}, {"member": "As on a site of Al, neutral", "note": "The lowest form found isn't the same at every site, so a lower one may have been missed at some.", "r2SCAN": 0.124, "HSE06": 0.111, "PBEsol": 0.145}, {"member": "Y on a site of Al, neutral", "r2SCAN": -0.067, "HSE06": -0.064, "PBEsol": -0.053}, {"member": "Zr on a site of Al, at a charge of +1", "r2SCAN": 0.188, "HSE06": 0.185, "PBEsol": 0.198}, {"member": "Cd on a site of Al, at a charge of −1", "r2SCAN": 0.471, "HSE06": 0.465, "PBEsol": 0.475}, {"member": "In on a site of Al, neutral", "r2SCAN": 0.152, "HSE06": 0.149, "PBEsol": 0.15}, {"member": "Sn on a site of Al, at a charge of +1", "r2SCAN": 0.377, "HSE06": 0.373, "PBEsol": 0.37}, {"member": "Sb on a site of Al, neutral", "r2SCAN": 0.442, "HSE06": 0.449, "PBEsol": 0.358}, {"member": "Tl on a site of Al, neutral", "r2SCAN": 0.268, "HSE06": 0.261, "PBEsol": 0.256}], "agreement": {"margin": 0.01, "all methods": {"on_each_member's_sign": {"agree": 19, "disagree": 0}, "on_each_pair's_order": {"agree": 158, "disagree": 2, "too_close_to_tell": 11}}, "HSE06 against r2SCAN": {"on_each_member's_sign": {"agree": 19, "disagree": 0}, "on_each_pair's_order": {"agree": 162, "disagree": 0, "too_close_to_tell": 9}, "mean_difference": -0.002, "mean_absolute_difference_as_percent_of_the_mean_size": 2.0, "mean_absolute_difference_in_changes_between_members_as_percent_of_their_mean_size": 3.4}, "PBEsol against r2SCAN": {"on_each_member's_sign": {"agree": 19, "disagree": 0}, "on_each_pair's_order": {"agree": 158, "disagree": 2, "too_close_to_tell": 11}, "mean_difference": -0.00342, "mean_absolute_difference_as_percent_of_the_mean_size": 4.7, "mean_absolute_difference_in_changes_between_members_as_percent_of_their_mean_size": 9.7}}}, {"quantity": "the segregation energy on the next site, 2.2 Å from the fault's middle, in eV", "methods_and_checks": [{"for": ["Be on a site of Al, at a charge of −1", "Mg on a site of Al, at a charge of −1", "Ca on a site of Al, at a charge of −1", "Zn on a site of Al, at a charge of −1", "Cd on a site of Al, at a charge of −1"], "about": "Each energy is against a site far from the fault, and is negative where the fault binds the guest. The fault is polar: in r²SCAN an electron's potential energy steps by +0.516 eV across it, as the height rises towards the cation face. So a negative guest lies 0.516 eV higher anywhere above the fault, until free carriers screen the step. Its energies are shifted to count from the crystal on the other side, with the repeated cell's own field taken out. Every method takes r²SCAN's step, so they agree more than they otherwise would. r²SCAN relaxed a member in VASP 6.6.1, with plane waves and PAW, and any other functional is a single point on that structure, scaled to its own volume but for HSE06, which had one k-point and adds r²SCAN's change from that to its mesh. No segregation energy has been checked against a measurement. Any checks and tests that are quoted were made in another program, our DFT code, on like cells. On 33 cases in semiconductors, the two programs' segregation energies differed on average by 0.005 eV (2%) in r²SCAN and 0.004 (2%) in HSE06, and at most by 0.04 of 1.5 eV."}, {"for": ["B on a site of Al, neutral", "Sc on a site of Al, neutral", "Ga on a site of Al, neutral", "As on a site of Al, neutral", "Y on a site of Al, neutral", "In on a site of Al, neutral", "Sb on a site of Al, neutral", "Tl on a site of Al, neutral"], "about": "Each energy is against a site far from the fault, and is negative where the fault binds the guest. r²SCAN relaxed a member in VASP 6.6.1, with plane waves and PAW, and any other functional is a single point on that structure, scaled to its own volume but for HSE06, which had one k-point and adds r²SCAN's change from that to its mesh. No segregation energy has been checked against a measurement. Any checks and tests that are quoted were made in another program, our DFT code, on like cells. On 33 cases in semiconductors, the two programs' segregation energies differed on average by 0.005 eV (2%) in r²SCAN and 0.004 (2%) in HSE06, and at most by 0.04 of 1.5 eV."}, {"for": ["C on a site of Al, at a charge of +1", "Si on a site of Al, at a charge of +1", "Ti on a site of Al, at a charge of +1", "Ge on a site of Al, at a charge of +1", "Zr on a site of Al, at a charge of +1", "Sn on a site of Al, at a charge of +1"], "about": "Each energy is against a site far from the fault, and is negative where the fault binds the guest. The fault is polar: in r²SCAN an electron's potential energy steps by +0.516 eV across it, as the height rises towards the cation face. So a positive guest lies 0.516 eV higher anywhere below the fault, until free carriers screen the step. Its energies are shifted to count from the crystal on the other side, with the repeated cell's own field taken out. Every method takes r²SCAN's step, so they agree more than they otherwise would. r²SCAN relaxed a member in VASP 6.6.1, with plane waves and PAW, and any other functional is a single point on that structure, scaled to its own volume but for HSE06, which had one k-point and adds r²SCAN's change from that to its mesh. No segregation energy has been checked against a measurement. Any checks and tests that are quoted were made in another program, our DFT code, on like cells. On 33 cases in semiconductors, the two programs' segregation energies differed on average by 0.005 eV (2%) in r²SCAN and 0.004 (2%) in HSE06, and at most by 0.04 of 1.5 eV."}], "members": [{"member": "Be on a site of Al, at a charge of −1", "r2SCAN": 0.018, "HSE06": 0.018, "PBEsol": 0.024}, {"member": "B on a site of Al, neutral", "r2SCAN": -0.056, "HSE06": -0.055, "PBEsol": -0.056}, {"member": "C on a site of Al, at a charge of +1", "r2SCAN": 0.388, "HSE06": 0.389, "PBEsol": 0.384}, {"member": "Mg on a site of Al, at a charge of −1", "r2SCAN": 0.053, "HSE06": 0.055, "PBEsol": 0.059}, {"member": "Si on a site of Al, at a charge of +1", "r2SCAN": 0.454, "HSE06": 0.454, "PBEsol": 0.449}, {"member": "Ca on a site of Al, at a charge of −1", "r2SCAN": 0.054, "HSE06": 0.055, "PBEsol": 0.059}, {"member": "Sc on a site of Al, neutral", "r2SCAN": 0.024, "HSE06": 0.018, "PBEsol": 0.017}, {"member": "Ti on a site of Al, at a charge of +1", "r2SCAN": 0.462, "HSE06": 0.456, "PBEsol": 0.45}, {"member": "Zn on a site of Al, at a charge of −1", "r2SCAN": 0.087, "HSE06": 0.087, "PBEsol": 0.094}, {"member": "Ga on a site of Al, neutral", "r2SCAN": 0.021, "HSE06": 0.02, "PBEsol": 0.017}, {"member": "Ge on a site of Al, at a charge of +1", "r2SCAN": 0.47, "HSE06": 0.47, "PBEsol": 0.462}, {"member": "As on a site of Al, neutral", "note": "The lowest form found isn't the same at every site, so a lower one may have been missed at some.", "r2SCAN": 0.051, "HSE06": 0.032, "PBEsol": 0.147}, {"member": "Y on a site of Al, neutral", "r2SCAN": 0.044, "HSE06": 0.039, "PBEsol": 0.04}, {"member": "Zr on a site of Al, at a charge of +1", "r2SCAN": 0.492, "HSE06": 0.484, "PBEsol": 0.478}, {"member": "Cd on a site of Al, at a charge of −1", "r2SCAN": 0.128, "HSE06": 0.126, "PBEsol": 0.136}, {"member": "In on a site of Al, neutral", "r2SCAN": 0.065, "HSE06": 0.062, "PBEsol": 0.059}, {"member": "Sn on a site of Al, at a charge of +1", "r2SCAN": 0.514, "HSE06": 0.509, "PBEsol": 0.499}, {"member": "Sb on a site of Al, neutral", "r2SCAN": 0.158, "HSE06": 0.151, "PBEsol": 0.166}, {"member": "Tl on a site of Al, neutral", "r2SCAN": 0.098, "HSE06": 0.095, "PBEsol": 0.091}], "agreement": {"margin": 0.01, "all methods": {"on_each_member's_sign": {"agree": 19, "disagree": 0}, "on_each_pair's_order": {"agree": 153, "disagree": 6, "too_close_to_tell": 12}}, "HSE06 against r2SCAN": {"on_each_member's_sign": {"agree": 19, "disagree": 0}, "on_each_pair's_order": {"agree": 157, "disagree": 0, "too_close_to_tell": 14}, "mean_difference": -0.00316, "mean_absolute_difference_as_percent_of_the_mean_size": 1.9, "mean_absolute_difference_in_changes_between_members_as_percent_of_their_mean_size": 2.3}, "PBEsol against r2SCAN": {"on_each_member's_sign": {"agree": 19, "disagree": 0}, "on_each_pair's_order": {"agree": 153, "disagree": 4, "too_close_to_tell": 14}, "mean_difference": 0.00263, "mean_absolute_difference_as_percent_of_the_mean_size": 6.1, "mean_absolute_difference_in_changes_between_members_as_percent_of_their_mean_size": 8.4}}}]}